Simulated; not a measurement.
{"property": "how strain changes a point defect's energies", "host": "α-quartz", "formula": "SiO2", "defect": "Mg on a site of Si paired with N on a site of O", "symbol": "Mg_Si–N_O", "method": "Plane-wave PAW DFT, in a supercell of 144 sites with one k-point away from Γ, Gaussian smearing of 0.01 eV and no symmetry, at 0 K and without vibrations, dispersion or spin–orbit coupling. Each charge starts from its own lowest site, structure and spin, which a search of many sites, rebonded shapes and random moves had found in r²SCAN and HSE06, without strain and with an older build. HSE06 relaxed the atoms to 0.005 eV/Å without strain, and to 0.01 at each strain of the series. DD-r²SCAN and r²SCAN each moved the atoms again, without strain. Each method has its own lattice and elastic constants, and its cutoff's middle is 510 eV in HSE06, 570 eV in DD-r²SCAN and 570 eV in r²SCAN. DD-r²SCAN is a dielectric-dependent global hybrid on r²SCAN, whose 41.7% of exact exchange is the inverse of r²SCAN's optical permittivity. G₀W₀ gives only the slope of the host's gap, on r²SCAN's orbitals and lattice and among 4×4×2 k-points, and warned that its gap or screening isn't converged. Each relaxed cell was searched for lower electronic states, with an open shell's net spin held. A strained one starts from the unstrained structure and magnetic order, so another form may come lower under strain. Dipoles come from the stress less the perfect supercell's, averaged over the defect's own symmetry. Charged formation energies have Kumagai and Oba's correction, with r²SCAN's static permittivity and its slope in the strain. Their dipoles take the band edge's own slope, in place of the program's estimated offset.", "known_error": "Against measurements, and as a share of their mean size, HSE06 missed the volumes of 12 dopants in Si, Ge, GaAs and diamond by 20% on average, the pressure shifts of 16 levels in Si, Ge, GaAs and InP by 19%, and the traceless dipoles of 6 defects in Si and diamond by 26%, with every clear sign right. Most of those levels' shifts are largely the band's own. No other host was checked, and so no oxide or nitride.", "definitions": "Strain and stress are positive in tension. The conventional cell's a lies along x and its b in the plane of x and y, and tensors are listed as xx, yy, zz, yz, xz and xy. The elastic dipole is minus the formation energy's slope in the strain, with the atoms' chemical potentials fixed. The relaxation volume is that energy's slope in the pressure, where 1 Å³ is 6.24 meV/GPa. It's the crystal's change of volume at a fixed number of sites. An atom's listed neighbours are only its nearest, and may leave out bonds that are over about a tenth longer. A charged defect's values depend on where its electrons go, and have the Fermi level tied to the valence band's top unless they name the conduction band. Where a strain splits either edge, dipoles and slopes take its mean, while the series takes the highest valence state and the lowest conduction one. Under biaxial strain the crystal is a film on the named plane with a free face, and under uniaxial stress a bar along the named direction with free sides, both by linear elasticity. Slopes are for the printed orientation under each equivalent plane or direction. The series takes at each sign the one that lowers the energy most, as if the defect could turn. Each charge is oriented and turned by itself, so the difference of two charges' printed slopes needn't be a level's. The values hold only for the printed form and its copies under the host's symmetry. Any form on an unlike site or along an unlike bond wasn't strained, though it can lie close in energy and have slopes of the other sign.", "notes": ["In this host relaxation volumes, and the slopes that follow from them, can depend on the supercell's size. In r²SCAN a larger supercell changed 5 of 14 tested states' relaxation volumes in this host by 12 to 26%.", "A charged state's volume from the pressure series' energies is rough in this host. A level that involves a strongly relaxed state can depend on the cell. ", "By the search it can also take the charge -3, -2 and -1, at which it wasn't strained.", "All the methods share a supercell and k-point that needn't have the host's symmetry. Where an unpaired electron has nearly equal orbitals to choose from, that can pick one or turn the dipole.", "In HSE06 even the far atoms around the charge +1 moved by a mean 0.11 Å, so its dipole probably depends on the supercell.", "At a biaxial strain of +2% in HSE06, the charge 0 may have changed its form, as an atom moved 0.32 Å."], "host_crystal": {"space_group": "P3_221", "a_b_c_Å": {"HSE06": [4.982, 4.982, 5.467], "DD-r²SCAN": [4.904, 4.904, 5.392], "r²SCAN": [4.919, 4.919, 5.416]}, "volume_per_atom_Å3": {"HSE06": 13.06, "DD-r²SCAN": 12.48, "r²SCAN": 12.61}, "bulk_modulus_GPa": {"HSE06": 32, "DD-r²SCAN": 36, "r²SCAN": 38}, "elastic_constants_in_HSE06_GPa": {"C11": 87, "C12": -3, "C13": 7, "C14": 20, "C24": -20, "C33": 94, "C44": 55, "C56": 20, "C66": 45}, "band_gap_eV": {"HSE06": 7.7, "DD-r²SCAN": 10.63, "r²SCAN": 6.61}, "gap_under_pressure_meV_per_GPa": {"HSE06": 105.0, "DD-r²SCAN": 129.0, "r²SCAN": 93.1, "G₀W₀": 77.2}, "dipole_to_add_per_unit_charge_for_the_conduction_band_in_HSE06_eV": [3.5, 3.5, 3.0, 0.0, 0.0, 0.0]}, "states": [{"charge": 2, "net_spin_μB": 1, "structure_in_HSE06": {"point_group_within_0.04_Å": "1", "in_words": "One N lies between the sites, with 1 O at 1.30 Å and 1 O at 1.47 Å. One Mg lies between the sites, with 1 O at 1.82 Å and 3 O at 2.01 to 2.14 Å. A site of O, which in the perfect crystal has 2 neighbours at a mean 1.61 Å, is empty, with 1 Si at 2.14 Å from its middle. A site of Si, which in the perfect crystal has 4 neighbours at a mean 1.61 Å, is empty, with 2 O at 1.48 to 1.61 Å and 1 O at 1.86 Å from its middle. The host's other largest moves are Si by 0.52 Å, O by 0.37 Å, O by 0.32 Å and O by 0.31 Å. The largest moments, in μB, are 0.69 on N and 0.16 on O.", "nearest_atoms_Å": ["N -1.11 -0.23 0.01", "Mg 1.06 1.67 0.46", "O -1.17 -0.35 1.31", "O -0.74 1.16 -0.27", "O 1.72 0.04 0.95", "O 2.53 2.82 -0.58", "O 1.26 3.54 1.36", "Si 1.40 -2.72 -1.65", "O 4.12 -0.68 1.69"]}, "Bader_charges_and_volumes_in_HSE06": "N +0.39 e and 13.5 Å³; Mg +1.77 e and 5.7 Å³; the perfect host's O -1.68 e and 18.2 Å³; the perfect host's Si +3.35 e and 2.7 Å³", "elastic_dipole_eV": {"HSE06": [5.5, 0.3, -0.9, 1.7, 4.0, -0.5], "DD-r²SCAN": [4.5, -0.2, -1.2, 1.9, 5.0, 0.2], "r²SCAN": [4.5, 0.0, -0.6, 0.7, 4.9, 0.6]}, "relaxation_volume_Å3": {"HSE06": 9.0, "DD-r²SCAN": 5.4, "r²SCAN": 6.2}, "relaxation_volume_with_the_Fermi_level_at_the_conduction_band_Å3": {"HSE06": 42.7, "DD-r²SCAN": 46.7, "r²SCAN": 36.0}, "slopes_of_the_formation_energy": {"meV_per_%_of_biaxial_strain": {"(0 0 1)": {"HSE06": -59, "DD-r²SCAN": -45, "r²SCAN": -47}}, "meV_per_%_of_strain_under_uniaxial_stress": {"[1 0 0]": {"HSE06": -49, "DD-r²SCAN": -38, "r²SCAN": -43}, "[1 1 0]": {"HSE06": -1, "DD-r²SCAN": 6, "r²SCAN": 1}, "[0 1 0]": {"HSE06": -35, "DD-r²SCAN": -25, "r²SCAN": -17}}}}, {"charge": 1, "net_spin_μB": 2, "structure_in_HSE06": {"point_group_within_0.04_Å": "1", "in_words": "One Mg lies between the sites, with 2 O at 1.84 Å and 2 O at 2.16 to 2.17 Å. One N lies between the sites, with 1 O at 1.24 Å. One O lies between the sites, with 1 N at 1.24 Å and 1 Si at 1.86 Å. A site of O, which in the perfect crystal has 2 neighbours at a mean 1.61 Å, is empty, with 1 Si at 1.36 Å from its middle. A site of Si, which in the perfect crystal has 4 neighbours at a mean 1.61 Å, is empty, with 2 O at 1.88 to 1.89 Å from its middle. A site of O, which in the perfect crystal has 2 neighbours at a mean 1.61 Å, is empty, with 1 Si at 1.40 Å from its middle. The host's other largest moves are O by 0.67 Å, O by 0.56 Å, O by 0.37 Å and Si by 0.35 Å. The largest moments, in μB, are 1.24 on N and 0.52 on O.", "nearest_atoms_Å": ["Mg 1.25 2.24 -0.01", "N -0.30 -0.89 -0.46", "O -0.75 -0.68 0.69", "Si 1.08 -1.82 -1.49", "Si -2.20 -0.04 1.66", "O -0.47 2.03 -0.63", "O 1.95 0.66 0.62", "O 1.86 -0.81 -2.44", "O 1.49 4.14 1.02", "O -1.77 1.16 2.62", "O 2.83 3.42 -0.90"]}, "Bader_charges_and_volumes_in_HSE06": "Mg +1.76 e and 5.5 Å³; N -0.09 e and 14.4 Å³; O -0.75 e and 14.0 Å³", "elastic_dipole_eV": {"HSE06": [-3.2, 1.8, -10.6, -6.5, 11.3, 5.2], "DD-r²SCAN": [-2.7, 2.6, -10.2, -6.8, 11.6, 5.0], "r²SCAN": [-2.2, 2.4, -9.2, -6.6, 11.3, 4.6]}, "relaxation_volume_Å3": {"HSE06": -17.9, "DD-r²SCAN": -13.1, "r²SCAN": -10.2}, "relaxation_volume_with_the_Fermi_level_at_the_conduction_band_Å3": {"HSE06": -1.1, "DD-r²SCAN": 7.6, "r²SCAN": 4.7}, "slopes_of_the_formation_energy": {"meV_per_%_of_biaxial_strain": {"(0 0 1)": {"HSE06": -1, "DD-r²SCAN": -15, "r²SCAN": -24}}, "meV_per_%_of_strain_under_uniaxial_stress": {"[1 0 0]": {"HSE06": 1, "DD-r²SCAN": -5, "r²SCAN": -7}, "[1 1 0]": {"HSE06": -12, "DD-r²SCAN": -16, "r²SCAN": -24}, "[0 1 0]": {"HSE06": 9, "DD-r²SCAN": 1, "r²SCAN": 0}}}}, {"charge": 0, "net_spin_μB": 1, "structure_in_HSE06": {"point_group_within_0.04_Å": "1", "in_words": "One N lies between the sites, with 1 O at 1.34 Å and 1 Si at 1.80 Å. One Mg lies between the sites, with 2 O at 1.83 to 1.84 Å, 1 N at 2.11 Å and 1 O at 2.39 Å. One O lies between the sites, with 2 Si at 1.62 to 1.64 Å. A site of O, which in the perfect crystal has 2 neighbours at a mean 1.61 Å, is empty, with 1 Si at 1.52 Å from its middle. A site of O, which in the perfect crystal has 2 neighbours at a mean 1.61 Å, is empty, with 1 Si at 1.38 Å and 1 Si at 1.98 Å from its middle. A site of Si, which in the perfect crystal has 4 neighbours at a mean 1.61 Å, is empty, with 2 O at 1.79 to 1.80 Å and 1 O at 2.08 Å from its middle. The host's other largest moves are O by 0.72 Å, O by 0.61 Å, O by 0.49 Å and O by 0.40 Å. The largest moments, in μB, are 0.63 on N and 0.23 on O.", "nearest_atoms_Å": ["N 0.60 -0.89 -0.64", "O -1.08 1.24 -0.22", "Mg 0.95 -0.48 1.40", "O 0.64 -2.15 -1.09", "Si -1.63 2.61 0.50", "Si -0.47 0.33 -1.42", "O -0.33 -1.70 1.93", "O 2.69 -1.06 1.29", "O -2.18 3.74 -0.50", "O 0.16 1.17 2.93", "O 5.02 -1.98 1.88"]}, "Bader_charges_and_volumes_in_HSE06": "N -0.70 e and 14.8 Å³; Mg +1.75 e and 5.7 Å³; O -1.68 e and 18.5 Å³", "elastic_dipole_eV": {"HSE06": [7.2, -20.8, 3.7, 1.0, 5.2, 9.6], "DD-r²SCAN": [6.9, -18.7, 4.5, 1.9, 6.4, 8.9], "r²SCAN": [6.7, -15.8, 5.0, 1.8, 6.6, 7.7]}, "relaxation_volume_Å3": {"HSE06": -19.0, "DD-r²SCAN": -13.1, "r²SCAN": -8.0}, "slopes_of_the_formation_energy": {"meV_per_%_of_biaxial_strain": {"(0 0 1)": {"HSE06": 142, "DD-r²SCAN": 125, "r²SCAN": 102}}, "meV_per_%_of_strain_under_uniaxial_stress": {"[1 0 0]": {"HSE06": -74, "DD-r²SCAN": -85, "r²SCAN": -82}, "[1 1 0]": {"HSE06": 70, "DD-r²SCAN": 58, "r²SCAN": 47}, "[0 1 0]": {"HSE06": 209, "DD-r²SCAN": 188, "r²SCAN": 163}}}}], "levels": [{"transition": "(+2/+1)", "above_the_valence_band_eV": {"HSE06": 2.16, "DD-r²SCAN": 3.45, "r²SCAN": 1.02}, "growth_of_its_distance_from_the_valence_band_meV_per_GPa": {"HSE06": -168, "DD-r²SCAN": -115, "r²SCAN": -103}, "growth_of_its_distance_from_the_conduction_band_meV_per_GPa": {"HSE06": 273, "DD-r²SCAN": 244, "r²SCAN": 196}}, {"transition": "(+1/0)", "notes": ["These charges' lowest forms are different centres, on unlike sites, along unlike axes or with their parts exchanged. So this level and its shifts hold only if the defect can move from one to the other."], "above_the_valence_band_eV": {"HSE06": 2.4, "DD-r²SCAN": 4.24, "r²SCAN": 1.57}, "growth_of_its_distance_from_the_valence_band_meV_per_GPa": {"HSE06": -7, "DD-r²SCAN": -1, "r²SCAN": 14}, "growth_of_its_distance_from_the_conduction_band_meV_per_GPa": {"HSE06": 112, "DD-r²SCAN": 130, "r²SCAN": 79}}], "agreement_of_the_methods": "Each of the defect's volumes and slopes has 3 methods. Of the 19 that aren't close to zero, they differ on the sign of 2 (the volume of the charge +1 at the conduction band and the shift of (+1/0) from the valence band), and their range is a median 39% of the largest size. They differ on the order of the charges' volumes.", "series_in_HSE06": {"hydrostatic_pressure": {"volume_change_%": [-1.5, 0.0, 1.5], "pressure_GPa": [0.52, 0.0, -0.45], "band_gap_eV": [7.754, 7.702, 7.649], "charge_+2": {"change_in_formation_energy_meV": [27, 0, -25], "the_same_at_the_conduction_band_meV": [131, 0, -132], "mean_distance_from_N_to_its_1_nearest_O_Å": [1.303, 1.304, 1.306], "mean_distance_from_Mg_to_its_2_nearest_O_Å": [1.913, 1.914, 1.916]}, "charge_+1": {"change_in_formation_energy_meV": [-50, 0, 61], "the_same_at_the_conduction_band_meV": [2, 0, 7], "mean_distance_from_Mg_to_its_2_nearest_O_Å": [1.837, 1.838, 1.838], "mean_distance_from_N_to_its_1_nearest_O_Å": [1.242, 1.242, 1.243]}, "charge_0": {"change_in_formation_energy_meV": [-52, 0, 63], "mean_distance_from_N_to_its_1_nearest_O_Å": [1.34, 1.342, 1.344], "mean_distance_from_Mg_to_its_2_nearest_O_Å": [1.839, 1.838, 1.836]}, "(+2/+1)_above_the_valence_band_eV": [2.081, 2.158, 2.244], "(+1/0)_between_different_centres_above_the_valence_band_eV": [2.397, 2.4, 2.402]}, "biaxial_strain_on_(0 0 1)": {"strain_%": [-2.0, -1.0, 0.0, 1.0, 2.0], "stress_GPa": [-1.82, -0.88, 0.0, 0.78, 1.53], "volume_change_per_unit_strain": 1.85, "band_gap_eV": [7.834, 7.768, 7.702, 7.633, 7.55], "rise_of_the_valence_top_beyond_its_mean_slope_meV": [-1, -1, 0, 4, 21], "charge_+2": {"change_in_formation_energy_meV": [92, 54, 0, -62, -118], "the_same_at_the_conduction_band_meV": [356, 185, 0, -201, -423], "mean_distance_from_N_to_its_1_nearest_O_Å": [1.305, 1.304, 1.304, 1.304, 1.306], "mean_distance_from_Mg_to_its_2_nearest_O_Å": [1.908, 1.911, 1.914, 1.919, 1.925]}, "charge_+1": {"change_in_formation_energy_meV": [10, 3, 0, 6, 52], "the_same_at_the_conduction_band_meV": [141, 69, 0, -63, -101], "mean_distance_from_Mg_to_its_2_nearest_O_Å": [1.833, 1.835, 1.838, 1.84, 1.843], "mean_distance_from_N_to_its_1_nearest_O_Å": [1.242, 1.242, 1.242, 1.243, 1.243]}, "charge_0": {"change_in_formation_energy_meV": [-257, -136, 0, 151, 318], "mean_distance_from_N_to_its_1_nearest_O_Å": [1.336, 1.339, 1.342, 1.345, 1.349], "mean_distance_from_Mg_to_its_2_nearest_O_Å": [1.838, 1.838, 1.838, 1.837, 1.836]}, "(+2/+1)_above_the_valence_band_eV": [2.075, 2.107, 2.158, 2.226, 2.327], "(+1/0)_between_different_centres_above_the_valence_band_eV": [2.133, 2.261, 2.4, 2.544, 2.667]}, "uniaxial_stress_along_[1 0 0]_unless_another_is_named": {"strain_%": [-1.0, 0.0, 1.0], "stress_GPa": [-0.8, 0.0, 0.8], "volume_change_per_unit_strain": 0.89, "band_gap_eV": [7.733, 7.702, 7.657], "rise_of_the_valence_top_beyond_its_mean_slope_meV": [0, 0, 13], "charge_+2": {"direction": ["[1 1 0]", null, "[1 0 0]"], "change_in_formation_energy_meV": [0, 0, -27], "the_same_at_the_conduction_band_meV": [61, 0, -118], "mean_distance_from_N_to_its_1_nearest_O_Å": [1.305, 1.304, 1.303], "mean_distance_from_Mg_to_its_2_nearest_O_Å": [1.912, 1.914, 1.915]}, "charge_+1": {"direction": ["[0 1 0]", null, "[1 1 0]"], "change_in_formation_energy_meV": [-7, 0, 4], "the_same_at_the_conduction_band_meV": [24, 0, -41], "mean_distance_from_Mg_to_its_2_nearest_O_Å": [1.837, 1.838, 1.84], "mean_distance_from_N_to_its_1_nearest_O_Å": [1.243, 1.242, 1.243]}, "charge_0": {"direction": ["[0 1 0]", null, "[1 0 0]"], "change_in_formation_energy_meV": [-197, 0, -79], "mean_distance_from_N_to_its_1_nearest_O_Å": [1.339, 1.342, 1.343], "mean_distance_from_Mg_to_its_2_nearest_O_Å": [1.838, 1.838, 1.838]}, "(+2/+1)_above_the_valence_band_eV": [2.151, 2.158, 2.189], "(+1/0)_between_different_centres_above_the_valence_band_eV": [2.21, 2.4, 2.316]}}, "run_times": ["HSE06 relaxation and search for lower states of the perfect supercell, in the DFT code (144 atoms): 24 s on one H200.", "HSE06 relaxation and search for lower states, in the DFT code, 3 runs (144 atoms): 28 to 34 s each on one H100.", "HSE06 relaxations and searches for lower states under strain of the perfect supercell, in the DFT code, 2 runs (144 atoms): 36 to 37 s each on one H100.", "HSE06 relaxations and searches for lower states under strain of the perfect supercell, in the DFT code, 3 runs (144 atoms): 38 to 68 s each on one H200.", "HSE06 relaxations and searches for lower states under strain, in the DFT code, 3 runs (144 atoms): 155 to 191 s each on one H100.", "DD-r²SCAN relaxation and search for lower states of the perfect supercell, in the DFT code (144 atoms): 47 s on one H200.", "DD-r²SCAN relaxation and search for lower states, in the DFT code, 3 runs (144 atoms): 40 to 44 s each on one H100.", "r²SCAN relaxation and search for lower states of the perfect supercell, in the DFT code (144 atoms): 97 s on 8 vCPUs (AMD EPYC).", "r²SCAN relaxation and search for lower states, in the DFT code, 3 runs (144 atoms): 228 to 332 s each on 8 vCPUs (AMD EPYC 9755)."]}